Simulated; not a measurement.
{"formula": "EuZn2Si2O7", "space_group": "Cmcm", "property": "altermagnetism and spin splitting", "method": {"name": "r²SCAN", "program": "dft", "known_error": "Its classing of a given order agreed with a second analysis for all 137 antiferromagnets in our tests, so it is as sure as the calculated order and structure."}, "notes": ["These values belong to the calculated collinear order, which may well not be the real one, and another order would have others.", "The remaining notes are on the crystal's structure and ground state.", "r²SCAN can make the volume of a compound of divalent Eu 5% too small.", "r²SCAN can choose the wrong magnetic order in a metal."], "caution": "The crystal's structure or ground state is in some doubt; see the notes after the results.", "values": {"is_altermagnet": false, "largest_spin_moment_within_a_sphere_μB": 6.75}, "structure": {"cell": {"a": 12.861, "b": 7.814, "c": 6.373}, "sites": [["Eu", "4c", 0, 0.2251, 0.25], ["Zn", "8e", 0.2843, 0, 0], ["Si", "8g", 0.1169, 0.8046, 0.25], ["O", "4c", 0, 0.901, 0.25], ["O", "8g", 0.1971, 0.967, 0.25], ["O", "16h", 0.1246, 0.3041, 0.536]], "relaxed_in": "r²SCAN", "starting_structure": "a guess, made by putting other elements into another crystal's structure, and relaxing or resizing it with learned potentials"}, "ground_state": {"method": "r²SCAN", "program": "dft", "energy_above_hull_meV_per_atom": 11, "magnetic_order": "antiferromagnetic", "kind_of_order_is_decided_in_this_method": false}, "notes_on_the_results": {"notes": ["In the calculated order, spins are opposed in all of the Eu–Eu pairs at 4.75 Å and in all at 5.35 Å. The real crystal's pattern can be another.", "It isn't an altermagnet, since an inversion takes one spin's atoms to the other's, which makes the two spins' bands the same at every k-point. None of the orders that were searched is one.", "The remaining notes are on the crystal's structure and ground state.", "The magnetic order is undecided, since the lowest states are too close to rank with confidence.", "r²SCAN puts europium's filled 4f states too high, which often closes a gap. In that functional the crystal's electrons nearly fill whole bands, so the real one may well be a semiconductor."]}}